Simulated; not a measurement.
{"material": "Pnma TiSi(210) on R3m Sb₂TeSe₂(0001)", "family": "metals on semiconductors and insulators", "design": {"substrate": "Sb2TeSe2", "film": "TiSi", "fit": 1}, "method": "One abrupt interface between two stoichiometric slabs in vacuum, at 0 K, with the film strained to the substrate. Indices are on the axes of each space group's standard setting. Each crystal was relaxed beforehand in r²SCAN+rVV10 in VASP. The learned potential PET-MAD ranked its faces and endings, and with D3 chose the arrangement, and but for magnetic metals and some other magnets set the film's thinning and inner displacements and each slab's far face, which DFT holds as they are. r²SCAN+rVV10 in our DFT code (PAW, 480 eV, dipole correction) relaxed up to 6 Å on each side of the interface, and the same atoms of each slab alone, for up to three pairs of endings. The values are those of the pair with the highest work of separation less the cost of its two cuts, which is the potential's less what the bare slabs gain in DFT. Band edges are those of the unstrained bulk crystals in HSE06, plus any spin–orbit shift, lined up by the atoms' potentials in each slab's middle, and followed to the interface along any field there. The spin–orbit shifts of Sb₂TeSe₂ are HSE06's own, on that build. They're how far the whole zone's edges move, against the mean potential, when the coupling is turned on. A bare slab's levels follow its field only until a band edge reaches the Fermi level, but the dipole follows it all the way, as the joined cell's levels do.", "check_against_measurements": {"summary": "The barriers were compared with published measurements on 249 pairs, whatever face was measured and with a pair's two barriers related by its measured gap, and were 0.45 eV off for electrons and 0.53 for holes (root mean square), with the largest misses on wide gaps. Their differences between two substrates under one metal beat predicting none, though for electrons only narrowly without the gaps of over 5 eV, but those between two metals on one substrate didn't: they were 0.44 eV off against 0.38, though 70% of those measured at 0.2 eV or more had the right sign. The works were compared with those of 62 pairs, mostly from liquid drops on ceramics or glass and then raised by 28% (the median by which the solid metals' calculated surface energies exceed their liquids' measured surface tensions), and were 0.76 J/m² too high on average, most of all on nitrides, SiC and diamond, and their differences were worse than predicting none (1.04 against 0.54 J/m²). The dipole is unchecked. Where two metals' barriers were calculated to differ by 0.65 eV or more, the measured difference was typically a third of that, so a ranking of metals is the calculation's, and may not hold in real contacts. The 25 electron barriers that were calculated at 0.6 eV or less, with 1.5 eV or more for holes, were 0.5 eV too low on average. About a fifth of the library was added after this comparison: most of its magnets, ordered alloys and semimetals, every crystal of over 24 atoms, and those with Pr, Nd or a noble gas. Eleven electron barriers with those metals, seven of them Cr's, were then 0.77 eV off, or 0.43 without Cr on BN, which was 2.2 eV too low. Three more were stopped unfinished.", "properties": {"electron barrier": {"bar": "missed, with an error in a change of substrate of 0.63 eV, against a bar of 0.40 and 1.31 for predicting no change", "least_change_taken_as_resolved": "0.65 eV"}, "hole barrier": {"bar": "missed, with an error in a change of substrate of 0.80 eV, against a bar of 0.40 and 1.71 for predicting no change", "least_change_taken_as_resolved": "0.8 eV"}}, "failed": {"a barrier's change between two metals on one substrate": "an error of 0.44 eV, against a bar of 0.40 and 0.38 for predicting no change", "work of separation": "an error in a change of 1.04 J/m², against a bar of 0.45 and 0.54 for predicting no change"}}, "known_limit": "Against measurements of liquid metals on crystals with a gap, this method's works of separation did worse than predicting no change. They are those of ideal, clean faces, and can be many times the measured ones, above all on diamond, SiC and nitrides. Our DFT code often warns that a k-mesh, which is shifted off Γ, lacks the crystal's symmetry. For 107 bulk crystals with that warning, the HSE06 gaps were within 0.1 eV of VASP's. Its effect on the slabs is untested.", "warnings": ["Nothing tests how far the two crystals would react in time, or whether this interface could be grown. Other faces, endings or oxygen contents can give very different values."], "caution": "Some of these results are doubtful; see the notes after them.", "substrate": {"formula": "Sb2TeSe2", "space_group": "R3m", "lattice_lengths_A": [4.113, 4.113, 29.757], "face": "(0001)", "cells_in_the_ending": 1, "outer_planes_before_relaxing": "Te, Sb at 1.8 Å", "on_the_relaxed_bare_face": "each element's outermost atom lies at a depth of 0.0 Å for Te, 1.8 Å for Sb and 3.6 Å for Se", "hse06_gap_eV": 0.33, "r2scan_rvv10_gap_without_spin_orbit_coupling_eV": 0.57, "spin_orbit_coupling_included": true, "bare_ionisation_energy_eV": null, "bare_electron_affinity_eV": null}, "film": {"formula": "TiSi", "space_group": "Pnma", "lattice_lengths_A": [6.5, 3.627, 4.988], "face": "(210)", "cells_in_the_ending": 1, "outer_planes_before_relaxing": "Ti₂Si₂, Ti₂Si₂ at 0.7 Å, Ti₂Si₂ at 2.5 Å", "on_the_relaxed_bare_face": "each element's outermost atom lies at a depth of 0.0 Å for Si and 0.4 Å for Ti", "note": "The lattice lengths are the unstrained crystal's, and the bare levels the strained film's.", "bare_work_function_eV": 4.46}, "fit": "3 cells of TiSi(210) on 10 of Sb₂TeSe₂(0001), with [1-21] along [41-50], in 146.5 Å² and 270 atoms; the film is strained by +2.6% and −2.0% in the plane and +0.2% along its normal", "values": {"electron_barrier_eV": null, "hole_barrier_eV": null, "work_of_separation_J_per_m2": 0.63, "shortest_distance_across_A": 2.81, "interface_dipole_eV": null}, "standard_errors": {"electron_barrier_eV": null, "hole_barrier_eV": null, "interface_dipole_eV": null}, "definitions": {"electron_barrier_eV": "The substrate's conduction edge less the Fermi level.", "hole_barrier_eV": "The Fermi level less the substrate's valence edge.", "work_of_separation_J_per_m2": "The energy to part the interface into two relaxed slabs, with the film still strained.", "shortest_distance_across_A": "The shortest distance between an atom of the substrate and one of the film.", "interface_dipole_eV": "How far joining raises the film's levels against the substrate's, from where a common vacuum level puts them.", "standard_errors": "Rough allowances for tied endings, a field in a slab, charge in r²SCAN's bands or a semimetal's gap on the k-mesh. They aren't statistical, and leave out the method's own error."}, "search": ["the learned potential PET-MAD, with D3's dispersion, relaxed 32 placings, and has a work of separation of 0.81 J/m² for this one", "Sb₂TeSe₂ ends, before relaxing and in one cell of its face, in Te, Sb at 1.8 Å", "TiSi ends, before relaxing and in one cell of its face, in Ti₂Si₂, Ti₂Si₂ at 0.7 Å, Ti₂Si₂ at 2.5 Å"], "other_endings": [], "bonding": "shortest distance across 2.81 Å (Ti–Te, the film's atom first); contacts within 1.17 times their covalent radii and 0.7 Å of both atoms' shortest: Ti–Te 7.5 per nm² at 2.81–3.32 Å, Si–Te 1.4 per nm² at 2.86–2.87 Å", "structure": {"cell_A": [[-2.057, 10.687, 0.0], [-12.34, -7.125, 0.0], [0.0, 0.0, 53.76]], "symbols": "Se Sb Se Sb Te Se Sb Se Sb Te Se Sb Se Sb Te Se Sb Se Sb Te Se Sb Se Sb Te Se Sb Se Sb Te Se Sb Se Sb Te Se Sb Se Sb Te Se Sb Se Sb Te Se Sb Se Sb Te Se Sb Se Sb Te Se Sb Se Sb Te Se Sb Se Sb Te Se Sb Se Sb Te Se Sb Se Sb Te Se Sb Se Sb Te Se Sb Se Sb Te Se Sb Se Sb Te Se Sb Se Sb Te Se Sb Se Sb Te Se Sb Se Sb Te Se Sb Se Sb Te Se Sb Se Sb Te Se Sb Se Sb Te Se Sb Se Sb Te Se Sb Se Sb Te Se Sb Se Sb Te Se Sb Se Sb Te Se Sb Se Sb Te Se Sb Se Sb Te Si Si Ti Ti Ti Ti Si Si Si Si Ti Ti Ti Ti Si Si Si Si Ti Ti Ti Ti Si Si Si Si Ti Ti Ti Ti Si Si Si Si Ti Ti Ti Ti Si Si Si Si Ti Ti Ti Ti Si Si Si Si Ti Ti Ti Ti Si Si Si Si Ti Ti Ti Ti Si Si Si Si Ti Ti Ti Ti Si Si Si Si Ti Ti Ti Ti Si Si Si Si Ti Ti Ti Ti Si Si Si Si Ti Ti Ti Ti Si Si Si Si Ti Ti Ti Ti Si Si Si Si Ti Ti Ti Ti Si Si Si Si Ti Ti Ti Ti Si Si", "substrate_atoms": 150, "positions_from_the_learned_potential_A": [[-10.28, -1.19, 6.98], [-8.22, -0.0, 8.47], [-8.22, -2.37, 10.3], [-10.28, -1.19, 12.15], [-10.28, -3.56, 13.92], [-8.23, -2.37, 16.91], [-10.28, -1.19, 18.42], [-10.28, -3.56, 20.22], [-8.23, -2.37, 22.07], [-10.28, -1.19, 23.84], [-10.28, -3.56, 26.83], [-8.23, -2.37, 28.34], [-10.34, -1.09, 30.25], [-8.19, 7.02, 32.0], [-8.29, -2.26, 33.78], [-12.34, 2.37, 6.98], [-10.28, 3.56, 8.47], [-10.28, 1.19, 10.3], [-12.34, 2.37, 12.15], [-12.34, 0.0, 13.92], [-10.28, 1.19, 16.91], [-12.34, 2.37, 18.42], [-12.34, 0.0, 20.22], [-10.28, 1.19, 22.07], [-12.34, 2.37, 23.84], [-12.34, 0.0, 26.83], [-10.28, 1.19, 28.34], [-12.28, 2.42, 30.06], [-8.21, 0.13, 32.11], [-10.39, 1.16, 33.85], [-6.17, -1.19, 6.98], [-4.11, -0.0, 8.47], [-6.16, 8.31, 10.3], [-6.17, -1.19, 12.15], [-8.23, 7.12, 13.92], [-6.17, 8.31, 16.91], [-6.17, -1.19, 18.42], [-8.23, 7.12, 20.22], [-6.17, 8.31, 22.07], [-6.17, -1.19, 23.84], [-8.23, 7.12, 26.83], [-6.17, 8.31, 28.34], [-6.16, -1.2, 30.22], [-3.98, 7.09, 32.14], [-6.17, 8.26, 33.7], [-8.22, 2.37, 6.98], [-6.17, 3.56, 8.47], [-6.16, 1.19, 10.3], [-8.23, 2.37, 12.15], [-8.23, 0.0, 13.92], [-6.17, 1.19, 16.91], [-8.23, 2.37, 18.42], [-8.23, 0.0, 20.22], [-6.17, 1.19, 22.07], [-8.23, 2.37, 23.84], [-8.23, 0.0, 26.83], [-6.17, 1.19, 28.34], [-8.22, 2.45, 30.04], [-4.15, 0.07, 32.05], [-6.14, 1.03, 34.13], [-10.28, 5.94, 6.98], [-8.22, 7.12, 8.47], [-8.22, 4.75, 10.3], [-10.28, 5.94, 12.15], [-10.28, 3.56, 13.92], [-8.23, 4.75, 16.91], [-10.28, 5.94, 18.42], [-10.28, 3.56, 20.22], [-8.23, 4.75, 22.07], [-10.28, 5.94, 23.84], [-10.28, 3.56, 26.83], [-8.23, 4.75, 28.34], [-10.3, 5.9, 30.1], [-6.14, 3.5, 32.06], [-8.17, 4.69, 33.96], [-4.11, 2.37, 6.98], [-2.05, 3.56, 8.47], [-2.05, 1.19, 10.3], [-4.11, 2.37, 12.15], [-4.11, 0.0, 13.92], [-2.06, 1.19, 16.91], [-4.11, 2.37, 18.42], [-4.11, 0.0, 20.22], [-2.06, 1.19, 22.07], [-4.11, 2.37, 23.84], [-4.11, 0.0, 26.83], [-2.06, 1.19, 28.34], [-4.15, 2.39, 30.13], [-14.33, 3.52, 31.98], [-1.95, 1.29, 33.68], [-6.17, 5.94, 6.98], [-4.11, 7.12, 8.47], [-4.11, 4.75, 10.3], [-6.17, 5.94, 12.15], [-6.17, 3.56, 13.92], [-4.11, 4.75, 16.91], [-6.17, 5.94, 18.42], [-6.17, 3.56, 20.22], [-4.11, 4.75, 22.07], [-6.17, 5.94, 23.84], [-6.17, 3.56, 26.83], [-4.11, 4.75, 28.34], [-6.25, 5.82, 30.3], [-2.05, 3.64, 31.94], [-4.06, 4.66, 33.9], [-12.34, -4.75, 6.98], [-10.28, -3.56, 8.47], [-12.33, 4.75, 10.3], [-12.34, -4.75, 12.15], [-14.4, 3.56, 13.92], [-12.34, 4.75, 16.91], [-12.34, -4.75, 18.42], [-14.4, 3.56, 20.22], [-12.34, 4.75, 22.07], [-12.34, -4.75, 23.84], [-14.4, 3.56, 26.83], [-12.34, 4.75, 28.34], [-12.31, -4.89, 30.18], [-10.27, 3.61, 32.15], [-10.27, -5.87, 33.82], [-2.05, 5.94, 6.98], [-12.34, -0.0, 8.47], [-12.33, -2.37, 10.3], [-2.06, 5.94, 12.15], [-2.06, 3.56, 13.92], [-12.34, -2.37, 16.91], [-2.06, 5.94, 18.42], [-2.06, 3.56, 20.22], [-12.34, -2.37, 22.07], [-2.06, 5.94, 23.84], [-2.06, 3.56, 26.83], [-12.34, -2.37, 28.34], [-2.04, 5.95, 30.0], [-10.24, -3.47, 31.96], [-12.38, -2.26, 33.63], [-4.11, 9.5, 6.98], [-14.39, 3.56, 8.47], [-2.05, 8.31, 10.3], [-4.11, 9.5, 12.15], [-4.11, 7.12, 13.92], [-2.06, 8.31, 16.91], [-4.11, 9.5, 18.42], [-4.11, 7.12, 20.22], [-2.06, 8.31, 22.07], [-4.11, 9.5, 23.84], [-4.11, 7.12, 26.83], [-2.06, 8.31, 28.34], [-4.11, 9.47, 30.19], [-12.45, 0.15, 31.95], [-2.26, 8.36, 34.19], [-8.83, 3.82, 46.78], [-6.38, -1.88, 46.78], [-10.56, 1.77, 46.37], [-7.99, 6.21, 46.35], [-6.2, 3.74, 45.92], [-3.92, -1.91, 45.93], [-7.96, 1.77, 46.04], [-5.47, 6.25, 46.07], [-9.51, 1.2, 44.2], [-9.26, 6.22, 44.2], [-6.47, -1.97, 44.12], [-8.77, 3.68, 44.11], [-6.91, 1.18, 43.59], [-6.75, 6.23, 43.6], [-3.83, -2.02, 43.42], [-6.3, 3.7, 43.43], [-5.5, -2.56, 41.81], [-9.96, 3.62, 41.8], [-9.29, 6.14, 41.67], [-9.51, 1.1, 41.66], [-4.94, 8.08, 41.16], [-7.47, 3.62, 41.17], [-6.67, 6.09, 41.03], [-7.02, 1.1, 41.05], [-8.33, 5.55, 39.37], [-10.7, 1.03, 39.37], [-10.05, 3.54, 39.26], [-5.45, -2.69, 39.24], [-5.69, 5.51, 38.75], [-8.22, 1.06, 38.8], [-7.43, 3.52, 38.58], [-5.0, 8.02, 38.63], [-9.07, 2.92, 36.88], [-6.67, -2.75, 36.83], [-5.96, -0.23, 36.86], [-8.3, 5.39, 36.81], [-6.47, 2.92, 36.32], [-6.24, 8.01, 36.44], [-8.2, 0.83, 36.23], [-5.82, 5.46, 36.16], [-4.03, 2.64, 46.78], [-3.64, 7.62, 46.78], [-5.76, 0.59, 46.37], [-3.19, 5.02, 46.35], [-1.4, 2.55, 45.92], [-13.52, 0.46, 45.93], [-3.16, 0.58, 46.04], [-13.02, -2.06, 46.07], [-4.71, 0.02, 44.2], [-4.46, 5.03, 44.2], [-3.73, 7.53, 44.12], [-3.97, 2.49, 44.11], [-2.11, -0.01, 43.59], [-1.95, 5.04, 43.6], [-13.43, 0.36, 43.42], [-1.5, 2.51, 43.43], [-2.76, 6.94, 41.81], [-5.16, 2.44, 41.8], [-4.49, 4.96, 41.67], [-4.71, -0.09, 41.66], [-12.48, -0.24, 41.16], [-2.67, 2.43, 41.17], [-1.87, 4.9, 41.03], [-2.23, -0.08, 41.05], [-3.53, 4.37, 39.38], [-5.9, -0.15, 39.39], [-5.26, 2.36, 39.25], [-2.7, 6.81, 39.24], [-0.88, 4.32, 38.76], [-3.42, -0.12, 38.79], [-2.65, 2.34, 38.61], [-12.54, -0.3, 38.6], [-4.25, 1.77, 36.85], [-3.95, 6.78, 36.86], [-3.23, 9.26, 36.89], [-3.48, 4.25, 36.8], [-1.66, 1.69, 36.41], [-1.44, 6.79, 36.41], [-3.35, -0.31, 36.18], [-1.02, 4.13, 36.16], [-11.57, -5.68, 46.78], [-11.18, -0.69, 46.78], [-3.02, 10.09, 46.37], [-10.73, -3.29, 46.35], [-11.0, 4.92, 45.92], [-8.72, -0.73, 45.93], [-12.75, 2.96, 46.04], [-8.22, -3.25, 46.07], [-1.97, 9.52, 44.2], [-12.0, -3.28, 44.2], [-11.27, -0.78, 44.12], [-11.51, -5.82, 44.11], [-11.71, 2.37, 43.59], [-9.49, -3.27, 43.6], [-8.63, -0.83, 43.42], [-11.1, 4.88, 43.43], [-10.3, -1.37, 41.81], [-0.36, 1.25, 41.8], [-12.03, -3.35, 41.67], [-1.96, 9.41, 41.66], [-7.68, -1.42, 41.16], [-10.22, -5.88, 41.17], [-9.4, -3.41, 41.04], [-11.82, 2.29, 41.04], [-11.07, -3.96, 39.41], [-3.16, 9.35, 39.4], [-0.46, 1.17, 39.26], [-10.24, -1.51, 39.24], [-8.44, -3.99, 38.76], [-13.03, 2.23, 38.79], [-12.24, 4.69, 38.61], [-7.74, -1.49, 38.61], [-11.82, -6.56, 36.87], [-11.49, -1.57, 36.83], [-10.77, 0.93, 36.82], [-11.02, -4.09, 36.91], [-11.26, 4.13, 36.37], [-8.99, -1.57, 36.43], [-12.89, 2.09, 36.23], [-8.54, -4.12, 36.17]], "relaxed_positions_A": [[-10.28, -1.19, 6.98], [-8.22, -0.0, 8.47], [-8.22, -2.37, 10.3], [-10.28, -1.19, 12.15], [-10.28, -3.56, 13.92], [-8.23, -2.37, 16.91], [-10.28, -1.19, 18.42], [-10.28, -3.56, 20.22], [-8.23, -2.37, 22.07], [-10.28, -1.19, 23.84], [-10.28, -3.56, 26.83], [-8.23, -2.37, 28.34], [-10.3, -1.14, 30.19], [-8.17, 7.03, 31.94], [-8.27, -2.23, 33.79], [-12.34, 2.37, 6.98], [-10.28, 3.56, 8.47], [-10.28, 1.19, 10.3], [-12.34, 2.37, 12.15], [-12.34, 0.0, 13.92], [-10.28, 1.19, 16.91], [-12.34, 2.37, 18.42], [-12.34, 0.0, 20.22], [-10.28, 1.19, 22.07], [-12.34, 2.37, 23.84], [-12.34, 0.0, 26.83], [-10.28, 1.19, 28.34], [-12.31, 2.4, 30.14], [-8.27, 0.12, 32.07], [-10.39, 1.19, 33.82], [-6.17, -1.19, 6.98], [-4.11, -0.0, 8.47], [-6.16, 8.31, 10.3], [-6.17, -1.19, 12.15], [-8.23, 7.12, 13.92], [-6.17, 8.31, 16.91], [-6.17, -1.19, 18.42], [-8.23, 7.12, 20.22], [-6.17, 8.31, 22.07], [-6.17, -1.19, 23.84], [-8.23, 7.12, 26.83], [-6.17, 8.31, 28.34], [-6.16, -1.17, 30.2], [-4.03, 7.03, 32.14], [-6.17, 8.27, 33.71], [-8.22, 2.37, 6.98], [-6.17, 3.56, 8.47], [-6.16, 1.19, 10.3], [-8.23, 2.37, 12.15], [-8.23, 0.0, 13.92], [-6.17, 1.19, 16.91], [-8.23, 2.37, 18.42], [-8.23, 0.0, 20.22], [-6.17, 1.19, 22.07], [-8.23, 2.37, 23.84], [-8.23, 0.0, 26.83], [-6.17, 1.19, 28.34], [-8.2, 2.45, 30.11], [-4.13, 0.06, 31.97], [-6.17, 1.15, 34.0], [-10.28, 5.94, 6.98], [-8.22, 7.12, 8.47], [-8.22, 4.75, 10.3], [-10.28, 5.94, 12.15], [-10.28, 3.56, 13.92], [-8.23, 4.75, 16.91], [-10.28, 5.94, 18.42], [-10.28, 3.56, 20.22], [-8.23, 4.75, 22.07], [-10.28, 5.94, 23.84], [-10.28, 3.56, 26.83], [-8.23, 4.75, 28.34], [-10.3, 5.91, 30.14], [-6.14, 3.52, 32.03], [-8.21, 4.74, 33.91], [-4.11, 2.37, 6.98], [-2.05, 3.56, 8.47], [-2.05, 1.19, 10.3], [-4.11, 2.37, 12.15], [-4.11, 0.0, 13.92], [-2.06, 1.19, 16.91], [-4.11, 2.37, 18.42], [-4.11, 0.0, 20.22], [-2.06, 1.19, 22.07], [-4.11, 2.37, 23.84], [-4.11, 0.0, 26.83], [-2.06, 1.19, 28.34], [-4.15, 2.38, 30.18], [-14.33, 3.58, 31.9], [-1.97, 1.28, 33.69], [-6.17, 5.94, 6.98], [-4.11, 7.12, 8.47], [-4.11, 4.75, 10.3], [-6.17, 5.94, 12.15], [-6.17, 3.56, 13.92], [-4.11, 4.75, 16.91], [-6.17, 5.94, 18.42], [-6.17, 3.56, 20.22], [-4.11, 4.75, 22.07], [-6.17, 5.94, 23.84], [-6.17, 3.56, 26.83], [-4.11, 4.75, 28.34], [-6.24, 5.89, 30.25], [-2.01, 3.64, 31.95], [-4.03, 4.64, 33.88], [-12.34, -4.75, 6.98], [-10.28, -3.56, 8.47], [-12.33, 4.75, 10.3], [-12.34, -4.75, 12.15], [-14.4, 3.56, 13.92], [-12.34, 4.75, 16.91], [-12.34, -4.75, 18.42], [-14.4, 3.56, 20.22], [-12.34, 4.75, 22.07], [-12.34, -4.75, 23.84], [-14.4, 3.56, 26.83], [-12.34, 4.75, 28.34], [-12.28, -4.87, 30.2], [-10.26, 3.62, 32.06], [-10.25, -5.89, 33.8], [-2.05, 5.94, 6.98], [-12.34, -0.0, 8.47], [-12.33, -2.37, 10.3], [-2.06, 5.94, 12.15], [-2.06, 3.56, 13.92], [-12.34, -2.37, 16.91], [-2.06, 5.94, 18.42], [-2.06, 3.56, 20.22], [-12.34, -2.37, 22.07], [-2.06, 5.94, 23.84], [-2.06, 3.56, 26.83], [-12.34, -2.37, 28.34], [-2.04, 5.97, 30.05], [-10.2, -3.48, 31.96], [-12.32, -2.32, 33.65], [-4.11, 9.5, 6.98], [-14.39, 3.56, 8.47], [-2.05, 8.31, 10.3], [-4.11, 9.5, 12.15], [-4.11, 7.12, 13.92], [-2.06, 8.31, 16.91], [-4.11, 9.5, 18.42], [-4.11, 7.12, 20.22], [-2.06, 8.31, 22.07], [-4.11, 9.5, 23.84], [-4.11, 7.12, 26.83], [-2.06, 8.31, 28.34], [-4.1, 9.48, 30.22], [-12.39, 0.11, 31.93], [-2.15, 8.27, 34.09], [-8.83, 3.85, 46.89], [-6.39, -1.86, 46.89], [-10.57, 1.8, 46.48], [-7.99, 6.23, 46.46], [-6.21, 3.76, 46.03], [-3.92, -1.89, 46.03], [-7.96, 1.79, 46.15], [-5.48, 6.27, 46.18], [-9.52, 1.23, 44.31], [-9.27, 6.24, 44.31], [-6.48, -1.95, 44.23], [-8.78, 3.7, 44.21], [-6.91, 1.2, 43.7], [-6.75, 6.25, 43.71], [-3.83, -2.0, 43.53], [-6.3, 3.72, 43.53], [-5.51, -2.53, 41.92], [-9.97, 3.65, 41.91], [-9.3, 6.17, 41.78], [-9.51, 1.12, 41.77], [-4.94, 8.1, 41.27], [-7.48, 3.64, 41.28], [-6.67, 6.11, 41.13], [-7.03, 1.12, 41.14], [-8.34, 5.53, 39.49], [-10.71, 1.02, 39.5], [-10.07, 3.54, 39.35], [-5.45, -2.7, 39.33], [-5.71, 5.49, 38.84], [-8.24, 1.03, 38.88], [-7.45, 3.5, 38.68], [-5.0, 7.99, 38.71], [-9.07, 2.91, 36.93], [-6.68, -2.77, 36.9], [-5.98, -0.26, 37.0], [-8.3, 5.37, 36.93], [-6.46, 2.87, 36.43], [-6.25, 7.98, 36.51], [-8.18, 0.83, 36.29], [-5.83, 5.41, 36.25], [-4.03, 2.66, 46.89], [-3.64, 7.64, 46.89], [-5.77, 0.61, 46.48], [-3.19, 5.05, 46.46], [-1.41, 2.57, 46.03], [-13.52, 0.48, 46.03], [-3.16, 0.6, 46.15], [-13.02, -2.04, 46.18], [-4.72, 0.04, 44.31], [-4.47, 5.06, 44.31], [-3.73, 7.55, 44.23], [-3.98, 2.52, 44.21], [-2.12, 0.02, 43.7], [-1.95, 5.06, 43.71], [-13.43, 0.38, 43.53], [-1.5, 2.53, 43.53], [-2.77, 6.97, 41.92], [-5.17, 2.46, 41.91], [-4.5, 4.98, 41.78], [-4.71, -0.07, 41.77], [-12.48, -0.21, 41.27], [-2.68, 2.46, 41.28], [-1.87, 4.92, 41.13], [-2.23, -0.06, 41.14], [-3.55, 4.36, 39.49], [-5.91, -0.17, 39.51], [-5.27, 2.35, 39.34], [-2.71, 6.8, 39.32], [-0.91, 4.29, 38.85], [-3.44, -0.15, 38.87], [-2.66, 2.32, 38.7], [-12.55, -0.32, 38.7], [-4.26, 1.74, 36.93], [-3.97, 6.75, 36.91], [-3.24, 9.23, 37.0], [-3.49, 4.22, 36.94], [-1.67, 1.69, 36.48], [-1.46, 6.81, 36.48], [-3.35, -0.33, 36.26], [-1.03, 4.16, 36.24], [-11.57, -5.65, 46.89], [-11.19, -0.67, 46.89], [-3.02, 10.11, 46.48], [-10.74, -3.27, 46.46], [-11.01, 4.95, 46.03], [-8.72, -0.7, 46.03], [-12.76, 2.98, 46.15], [-8.22, -3.23, 46.18], [-1.98, 9.54, 44.31], [-12.01, -3.26, 44.31], [-11.27, -0.76, 44.23], [-11.52, -5.8, 44.21], [-11.71, 2.39, 43.7], [-9.49, -3.25, 43.71], [-8.63, -0.81, 43.53], [-11.1, 4.91, 43.53], [-10.31, -1.35, 41.92], [-0.37, 1.27, 41.91], [-12.04, -3.33, 41.78], [-1.97, 9.43, 41.77], [-7.69, -1.4, 41.27], [-10.22, -5.86, 41.28], [-9.41, -3.39, 41.14], [-11.83, 2.31, 41.14], [-11.08, -3.97, 39.53], [-3.17, 9.33, 39.51], [-0.47, 1.17, 39.35], [-10.25, -1.52, 39.33], [-8.45, -4.02, 38.85], [-13.04, 2.22, 38.87], [-12.26, 4.69, 38.71], [-7.74, -1.51, 38.7], [-11.82, -6.57, 36.94], [-11.5, -1.57, 36.91], [-10.77, 0.91, 36.96], [-11.04, -4.1, 37.02], [-11.27, 4.12, 36.46], [-9.0, -1.58, 36.49], [-12.89, 2.09, 36.27], [-8.56, -4.13, 36.26]], "largest_force_eV_per_A": 0.024}, "notes_on_the_results": {"warnings": ["The slab of Sb₂TeSe₂ carries a field. The values are less sure for that.", "In the slab of Sb₂TeSe₂, the elements' potentials have shifted from the bulk's by amounts that differ by 0.33 eV, and their mean places its edges.", "Alone, the slab of Sb₂TeSe₂ has states deep in its gap, as a face that isn't fully reconstructed does. Its bare levels, the dipole and the work may therefore be far from a real surface's, and so may the line-up where the crystals hardly bond.", "Spin–orbit coupling may close or invert Sb₂TeSe₂'s gap, so its edges may be out by a few tenths of an eV.", "The comparison with measurements had no search of the whole zone, and took every spin–orbit shift from r²SCAN, so it doesn't test how the edges of Sb₂TeSe₂ are found here."], "why_null": "Values of bare_ionisation_energy_eV, bare_electron_affinity_eV, electron_barrier_eV, hole_barrier_eV and interface_dipole_eV that aren't known to be sound are left out."}, "run_times": ["structure search with the learned potential PET-MAD and D3 (270 atoms): 347 s on 16 vCPUs (AMD EPYC).", "r²SCAN+rVV10 potentials and edges of a bulk crystal in our DFT code (5 atoms): 6 s on 16 vCPUs (AMD EPYC).", "HSE06 band edges of a bulk crystal in our DFT code (5 atoms): 21 s on 16 vCPUs (Intel Xeon).", "r²SCAN+rVV10 relaxation of a slab in our DFT code, 3 runs (120 to 270 atoms): 93 to 1,556 s each on 16 vCPUs (AMD EPYC).", "r²SCAN+rVV10 single point of a slab in our DFT code (270 atoms): 692 s on 60 vCPUs (Intel Xeon).", "r²SCAN+rVV10 single point of a slab in our DFT code, 2 runs (120 to 150 atoms): 107 to 478 s each on 16 vCPUs (AMD EPYC).", "HSE06 band edges of Sb₂TeSe₂, at listed points and over the zone, in our DFT code (5 atoms): 22 s on 16 vCPUs (Intel Xeon).", "HSE06 band edges of Sb₂TeSe₂ over the zone, without and with spin–orbit coupling, each started from r²SCAN, in our DFT code (5 atoms): 251 s on 16 vCPUs (Intel Xeon)."]}